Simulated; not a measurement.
{"subject": "A substitution in water: the Si–O bond of Si(CH₃)₂(OH)–OH, attacked in water by OH⁻, with 3 further water molecules", "context": "The cluster is a free molecule that stands for one site of a low-k organosilicate, with no lattice to hold it. The etchant is met in TMAH, KOH and ammonia baths. Clusters and etchants are crossed systematically, so this needn't be a workable etch, and one step's rate isn't a film's etch rate.", "cluster_smiles": "C[Si:1](C)(O)[OH:2]", "etchant_smiles": "[OH-:3]", "numbered_atoms": "1 is the centre, 2 leaves it, and 3 or an atom like it attacks. Protons on N, O, S and halogens are free to move, so the names are of the starting forms.", "total_charge": -1, "method": {"search": "A learned potential (OrbMol-v2), with a correction for the solvent that we fitted to DFT, searched at random for the complexes, intermediates and saddles, with protons passing directly or by way of the other molecules. It kept only paths on which the named etchant breaks the named bond, though a water may bind the centre too, and which leave the cluster's other bonds whole. So an attack by another of the molecules, on another bond or on a capping group may be faster. Most of that search ran on a quicker network that we taught to copy the potential, which then refined the lowest. All structures are closed shells, so no path by way of radicals, or of the solid's own electrons and holes, was searched.", "structures_and_vibrations": "B3LYP-D4 in PySCF, in a C-PCM continuum of water with SMD's radii (but at least 2 Å for metals), then converged the lowest candidates, followed each saddle downhill to both its ends by relaxations in short steps, and gave the vibrations, by differences of its forces. Its basis is def2-SVP on H to F, and def2-TZVP on heavier atoms without the main groups' f functions, with diffuse functions on N, chalcogens and halogens. Every structure, vibration and energy here is from DFT or beyond. ", "energies": "Final energies are single points by PySCF, in the def2-TZVPD basis with density fitting, in SMD's continuum of water at 25 °C, with SMD18's radii for Br and I and at least 2 Å for each metal. Elements past Kr have def2's scalar-relativistic core potentials, and there is no other relativity, no spin–orbit coupling and no counterpoise correction. The second continuum is C-PCM, with 1.2 times the van der Waals radii (1.32 Å for H, and at least 2.4 Å for metals) and no surface tensions. The values in a vacuum are on the same structures. There most ions with two or more negative charges don't bind their last electrons, which only the basis holds in. CCSD(T) is a composite estimate of its basis limit in a vacuum, with ωB97M-V's solvation energy added: Hartree–Fock in quadruple zeta, MP2's correlation extrapolated from triple and quadruple zeta (both by PySCF), and Psi4's DLPNO-CCSD(T) less its local MP2 in triple zeta, with its normal cut-offs, but for a tight one on pairs and looser ones on triples. The bases are jun-cc-pV(n+d)Z for H, B to F and Al to Cl, cc-pwCVnZ for the d block, and aug-cc-pwCVnZ less its highest diffuse shell for the heavier p block, with core potentials from Cu on. The d block's outer cores and the heavier p block's d shells are correlated, and other cores are frozen. On 14 small reactions of ours, the local approximation was 0.014 eV (0.6% of their mean size) from canonical CCSD(T) on average, and at most 0.04 eV (3%), and bound every complex a little too weakly.", "charges_and_bond_orders": "Charges, Wiberg's bond orders (both in intrinsic atomic orbitals) and frontier levels are ωB97M-V's in SMD. Atoms are numbered by their lines in that point's own structure, and angles are in degrees.", "free_energies": "A free energy adds to each method's energy the zero-point and thermal terms of a rigid rotor and harmonic oscillator, with Grimme's free-rotor entropy for soft modes, at 1 mol/L. Each state is the lowest arrangement that was found for it, with no symmetry number or entropy of conformers, so values are for one bond. Changes of conformer and of hydrogen bonds, the moves of protons away from an intermediate's centre or within the reactants' and products' complexes, and a metal's uptake of water are all taken to be fast.", "barriers_and_rates": "The barrier is the largest rise in free energy along the path, from the separate reactants, their complex, or any intermediate that is reached before that rise's top. B3LYP-D4, with estimated thermal terms, judges which minima off the path are so reached. But where such a minimum seemed deep enough to raise the barrier, and its way in lay within about 30 kJ/mol of that top, ωB97M-V at 25 °C settles it for all methods. Every method's barrier is along the path that is lowest by ωB97M-V, which needn't be its own lowest. Rates are Eyring's, with no tunnelling or recrossing. The continuum is that of pure water at 25 °C at every temperature, which is a rough stand-in for a hot or concentrated bath, and its own entropy is counted in the energy. Bringing molecules together costs a gas's entropy here, so a barrier from the separate reactants probably grows too fast with temperature, by roughly 15 kJ/mol in 100 K, and these rates give no reliable activation energy."}, "known_errors": "These calculations missed their check against measurements, in every method. On 31 measured rates of molecules in water, ωB97M-V's barriers are 13 kJ/mol (17%) off on average, which is over a hundredfold in rate. It orders 49 of 53 clearly different pairs of molecules' rates rightly, but its differences are about as far off as the measured ones are large. Against 19 etch rates of Si, Ge and their compounds, each taken as one site's barrier, it's 27 kJ/mol (30%) off, and orders only 16 of 21 clear pairs rightly, so it doesn't predict selectivities. Its 22 activation energies are 30 kJ/mol (51%) too low on average. No molecule tested an oxidation, fluoride's attack on Si, or any bond of Si or Ge but Si–O, and nothing tested HfO₂, ZrO₂, a low-k film or any III–V compound but AlN. For Si–O bonds, ωB97M-V's barriers are 13 kJ/mol (19%) too high on average for four methylsiloxanes with H₃O⁺ and OH⁻, but 30 (30%) too low against six etch rates of silica. Water's own path also runs in such a bath, so a barrier above water's doesn't mean that this etchant slows the step. In our own tests, three new searches in place of the one, with an earlier and less thorough way of following them up, moved 102 barriers by 4 kJ/mol (6%) on average, 13 of them by over 10, and by at most 26. Converging and vibrating the structures again in a triple-zeta basis on every atom moved 21 smaller cases' barriers by 1.2 kJ/mol (1.4%) on average, and by at most 4. The forces leave out the grid's response. Adding it, on a finer grid, moved 34 structures' free energies by 0.3 kJ/mol on average (0.4% of a typical barrier), and by at most 3.", "separate_reactants": {"about": "The zero of every level is the cluster alone at 1 mol/L, and the etchant together with its waters at 1 mol/L, each in the continuum.", "cluster": {"centre": "Si2", "centre's_charge": 1.74, "centre's_neighbours": [{"atoms": "Si2–O5", "group": "OH, which leaves", "length_ang": 1.668, "bond_order": 0.74, "charge": -0.92, "hydrogen_bonds_accepted": 0}, {"atoms": "Si2–C1", "group": "CH₃", "length_ang": 1.849, "bond_order": 0.83, "charge": -0.93, "angle_from_the_leaving_atom": 106}, {"atoms": "Si2–C3", "group": "CH₃", "length_ang": 1.857, "bond_order": 0.8, "charge": -0.94, "angle_from_the_leaving_atom": 110}, {"atoms": "Si2–O4", "group": "OH", "length_ang": 1.668, "bond_order": 0.74, "charge": -0.92, "hydrogen_bonds_accepted": 0, "angle_from_the_leaving_atom": 110}], "highest_filled_eV": -10.526, "lowest_empty_eV": 0.818}, "etchant_with_its_waters": {"molecules": "OH⁻ + 3 H₂O", "highest_filled_eV": -9.85}}, "mechanism": "associative: the centre takes a new group, and the bond breaks afterwards", "lowest_path_found": [{"point": "the reactants' complex", "molecules": "SiC₂H₇O₂⁻ + 4 H₂O", "free_energy_at_25_C_kJ_per_mol": {"ωB97M-V": 2.1, "PBE0-D3(BJ)": 0.9, "r²SCAN-D4": -3.9, "LC-ωPBE-D3(BJ)": 6.9, "CCSD(T)": 0.9, "ωB97M-V in C-PCM": -2.7}, "energy_without_thermal_terms_by_ωB97M-V_kJ_per_mol": -64.8, "centre": "Si2", "centre's_charge": 1.7, "centre's_neighbours": [{"atoms": "Si2–O5", "group": "OH, which leaves", "length_ang": 1.684, "bond_order": 0.71, "charge": -0.95, "hydrogen_bonds_accepted": 0}, {"atoms": "Si2–C1", "group": "CH₃", "length_ang": 1.872, "bond_order": 0.76, "charge": -0.94, "angle_from_the_leaving_atom": 108}, {"atoms": "Si2–C3", "group": "CH₃", "length_ang": 1.87, "bond_order": 0.77, "charge": -0.93, "angle_from_the_leaving_atom": 106}, {"atoms": "Si2–O4", "group": "O", "length_ang": 1.62, "bond_order": 0.89, "charge": -1.03, "hydrogen_bonds_accepted": 3, "angle_from_the_leaving_atom": 110}], "imaginary_modes_counted_as_real_per_cm": ["42i"]}, {"point": "saddle 1", "what": "Between the two ends of its descents, Si2–O7 forms.", "unstable_mode_per_cm": "141i", "that_mode_mostly_changes": ["Si2–O7"], "free_energy_at_25_C_kJ_per_mol": {"ωB97M-V": 61.4, "PBE0-D3(BJ)": 67.8, "r²SCAN-D4": 59.7, "LC-ωPBE-D3(BJ)": 70.2, "CCSD(T)": 65.0, "ωB97M-V in C-PCM": 61.5}, "energy_without_thermal_terms_by_ωB97M-V_kJ_per_mol": -8.4, "centre": "Si2", "centre's_charge": 1.69, "centre's_neighbours": [{"atoms": "Si2–O5", "group": "OH, which leaves", "length_ang": 1.683, "bond_order": 0.72, "charge": -0.92, "hydrogen_bonds_accepted": 0}, {"atoms": "Si2–C1", "group": "CH₃", "length_ang": 1.876, "bond_order": 0.79, "charge": -0.92, "angle_from_the_leaving_atom": 116}, {"atoms": "Si2–C3", "group": "CH₃", "length_ang": 1.872, "bond_order": 0.8, "charge": -0.91, "angle_from_the_leaving_atom": 118}, {"atoms": "Si2–O4", "group": "OH", "length_ang": 1.721, "bond_order": 0.65, "charge": -0.95, "hydrogen_bonds_accepted": 0, "angle_from_the_leaving_atom": 96}, {"atoms": "Si2–O7", "group": "OH", "length_ang": 2.402, "bond_order": 0.19, "charge": -0.9, "hydrogen_bonds_accepted": 2, "angle_from_the_leaving_atom": 79}]}, {"point": "intermediate 1", "what": "an adduct", "molecules": "SiC₂H₉O₃⁻ + 3 H₂O", "free_energy_at_25_C_kJ_per_mol": {"ωB97M-V": 55.0, "PBE0-D3(BJ)": 63.8, "r²SCAN-D4": 56.4, "LC-ωPBE-D3(BJ)": 64.8, "CCSD(T)": 55.8, "ωB97M-V in C-PCM": 52.5}, "energy_without_thermal_terms_by_ωB97M-V_kJ_per_mol": -26.9, "centre": "Si2", "centre's_charge": 1.66, "centre's_neighbours": [{"atoms": "Si2–O5", "group": "OH, which leaves", "length_ang": 1.861, "bond_order": 0.48, "charge": -0.94, "hydrogen_bonds_accepted": 1}, {"atoms": "Si2–C1", "group": "CH₃", "length_ang": 1.888, "bond_order": 0.78, "charge": -0.91, "angle_from_the_leaving_atom": 95}, {"atoms": "Si2–C3", "group": "CH₃", "length_ang": 1.895, "bond_order": 0.77, "charge": -0.91, "angle_from_the_leaving_atom": 91}, {"atoms": "Si2–O4", "group": "OH", "length_ang": 1.832, "bond_order": 0.51, "charge": -0.91, "hydrogen_bonds_accepted": 1, "angle_from_the_leaving_atom": 168}, {"atoms": "Si2–O6", "group": "OH", "length_ang": 1.736, "bond_order": 0.65, "charge": -0.88, "hydrogen_bonds_accepted": 1, "angle_from_the_leaving_atom": 84}]}, {"point": "saddle 2", "what": "Between the two ends of its descents, Si2–O5 breaks.", "unstable_mode_per_cm": "158i", "that_mode_mostly_changes": ["Si2–O5"], "free_energy_at_25_C_kJ_per_mol": {"ωB97M-V": 61.7, "PBE0-D3(BJ)": 67.9, "r²SCAN-D4": 61.2, "LC-ωPBE-D3(BJ)": 70.4, "CCSD(T)": 64.7, "ωB97M-V in C-PCM": 60.5}, "energy_without_thermal_terms_by_ωB97M-V_kJ_per_mol": -10.2, "centre": "Si2", "centre's_charge": 1.69, "centre's_neighbours": [{"atoms": "Si2–O5", "group": "OH, which leaves", "length_ang": 2.324, "bond_order": 0.22, "charge": -0.89, "hydrogen_bonds_accepted": 2}, {"atoms": "Si2–C1", "group": "CH₃", "length_ang": 1.874, "bond_order": 0.8, "charge": -0.91, "angle_from_the_leaving_atom": 83}, {"atoms": "Si2–C3", "group": "CH₃", "length_ang": 1.876, "bond_order": 0.79, "charge": -0.91, "angle_from_the_leaving_atom": 83}, {"atoms": "Si2–O4", "group": "OH", "length_ang": 1.728, "bond_order": 0.64, "charge": -0.95, "hydrogen_bonds_accepted": 0, "angle_from_the_leaving_atom": 175}, {"atoms": "Si2–O6", "group": "OH", "length_ang": 1.689, "bond_order": 0.71, "charge": -0.93, "hydrogen_bonds_accepted": 0, "angle_from_the_leaving_atom": 80}]}, {"point": "the products' complex", "molecules": "SiC₂H₇O₂⁻ + 4 H₂O", "free_energy_at_25_C_kJ_per_mol": {"ωB97M-V": -0.1, "PBE0-D3(BJ)": -2.3, "r²SCAN-D4": -5.2, "LC-ωPBE-D3(BJ)": 2.8, "CCSD(T)": -2.5, "ωB97M-V in C-PCM": -4.1}, "energy_without_thermal_terms_by_ωB97M-V_kJ_per_mol": -60.7, "centre": "Si2", "centre's_charge": 1.69, "centre's_neighbours": [{"atoms": "Si2–O5", "group": "OH₂, which leaves", "length_ang": 3.732, "bond_order": 0, "charge": -0.81, "hydrogen_bonds_accepted": 1}, {"atoms": "Si2–C1", "group": "CH₃", "length_ang": 1.868, "bond_order": 0.78, "charge": -0.93}, {"atoms": "Si2–C3", "group": "CH₃", "length_ang": 1.874, "bond_order": 0.76, "charge": -0.94}, {"atoms": "Si2–O4", "group": "OH", "length_ang": 1.681, "bond_order": 0.72, "charge": -0.95, "hydrogen_bonds_accepted": 0}, {"atoms": "Si2–O8", "group": "O", "length_ang": 1.62, "bond_order": 0.88, "charge": -1.02, "hydrogen_bonds_accepted": 3}]}], "barrier": {"at_25_C_kJ_per_mol": {"ωB97M-V": 61.7, "PBE0-D3(BJ)": 67.9, "r²SCAN-D4": 65.1, "LC-ωPBE-D3(BJ)": 70.4, "CCSD(T)": 65.0, "ωB97M-V in C-PCM": 64.2}, "range_over_the_methods_kJ_per_mol": 8.7, "that_range_as_percent_of_ωB97M-V's_barrier": 14, "by_ωB97M-V_it_runs": "from the separate reactants to saddle 2", "its_parts_by_ωB97M-V_kJ_per_mol": {"energy_in_a_vacuum": -75.7, "the_continuum": 65.5, "zero_point_energy": 15.5, "thermal_enthalpy": -3.9, "minus_T_times_entropy": 60.3}, "the_same_rise_by_the_structures'_B3LYP-D4_kJ_per_mol": 74.1}, "rates": [{"celsius": 25, "barrier_by_ωB97M-V_kJ_per_mol": 61.7, "log10_of_the_rate_per_second_with_1_mol_per_L_of_etchant": {"ωB97M-V": 2.0, "PBE0-D3(BJ)": 0.9, "r²SCAN-D4": 1.4, "LC-ωPBE-D3(BJ)": 0.5, "CCSD(T)": 1.4, "ωB97M-V in C-PCM": 1.5}, "log10_of_the_dilute_rate_constant_from_the_separate_reactants_by_ωB97M-V_L_per_mol_s": 2.0}, {"celsius": 80, "barrier_by_ωB97M-V_kJ_per_mol": 72.8, "log10_of_the_rate_per_second_with_1_mol_per_L_of_etchant": {"ωB97M-V": 2.1, "PBE0-D3(BJ)": 1.2, "r²SCAN-D4": 2.2, "LC-ωPBE-D3(BJ)": 0.8, "CCSD(T)": 1.6, "ωB97M-V in C-PCM": 2.2}}], "starts_in_the_search": 9972, "series": ["Si–OH, with OH or CH₃ on the centre, in which what changes is the number of CH₃ groups on the centre", "Si(CH₃)₂(OH)–OH with each etchant"], "structures_ang": {"the separate cluster": ["C 1.542 0.029 0.908", "Si 0.007 0.351 -0.070", "C -1.054 -1.139 -0.388", "O 0.514 1.004 -1.518", "O -0.861 1.484 0.795", "H 1.293 -0.378 1.901", "H 2.119 0.958 1.053", "H 2.187 -0.698 0.390", "H -1.390 -1.589 0.561", "H -0.496 -1.903 -0.954", "H -1.950 -0.868 -0.972", "H -0.137 1.092 -2.231", "H -1.775 1.659 0.525"], "the reactants' complex": ["C -2.062 -1.128 0.781", "Si -0.916 -0.173 -0.352", "C -1.226 -0.676 -2.126", "O 0.632 -0.366 0.084", "O -1.341 1.452 -0.251", "O 0.684 2.885 1.159", "O 1.792 -2.685 -0.339", "O 1.088 0.469 2.537", "O 2.265 1.524 -0.727", "H -1.921 -0.820 1.831", "H -1.864 -2.211 0.717", "H -3.120 -0.961 0.517", "H -2.272 -0.486 -2.420", "H -1.027 -1.751 -2.266", "H -0.572 -0.116 -2.815", "H 0.790 2.165 1.821", "H -0.717 2.015 0.259", "H 1.302 2.603 0.446", "H 2.139 -2.638 -1.241", "H 1.340 -1.795 -0.192", "H 0.371 0.139 3.098", "H 0.906 0.081 1.621", "H 1.646 0.762 -0.481", "H 2.081 1.709 -1.660"], "saddle 1": ["C 1.241 2.011 -0.052", "Si -0.059 1.039 -0.992", "C 0.483 -0.095 -2.379", "O -0.811 2.250 -1.956", "O -1.436 0.622 -0.119", "O -1.964 -1.800 2.353", "O 0.773 -0.761 0.363", "O -0.726 -2.817 0.036", "O 0.333 -0.250 2.839", "H 2.239 1.565 -0.184", "H 1.286 3.058 -0.393", "H 1.025 2.011 1.028", "H 0.358 0.388 -3.362", "H -0.115 -1.021 -2.375", "H 1.538 -0.388 -2.268", "H -1.173 2.996 -1.455", "H -1.283 -0.072 0.538", "H -1.215 -1.222 2.625", "H -0.083 -2.016 0.109", "H 1.703 -0.890 0.135", "H -1.630 -2.228 1.532", "H -1.231 -2.662 -0.775", "H 0.168 0.702 2.898", "H 0.577 -0.419 1.853"], "intermediate 1": ["C -2.153 0.297 -1.729", "Si -0.723 0.006 -0.532", "C -0.444 1.322 0.804", "O 0.528 0.835 -1.583", "O -1.695 -1.049 0.653", "O 0.201 -1.442 -0.782", "O 0.106 -1.749 2.609", "O 2.821 1.292 -0.289", "O 2.415 -1.264 0.839", "H -3.142 0.128 -1.275", "H -2.127 1.321 -2.136", "H -2.062 -0.392 -2.587", "H 0.323 0.982 1.519", "H -0.109 2.284 0.389", "H -1.365 1.496 1.385", "H 0.757 0.308 -2.362", "H -2.430 -0.562 1.049", "H -0.251 -2.206 -0.395", "H 0.950 -1.548 2.161", "H -0.583 -1.500 1.938", "H 2.657 2.049 0.293", "H 1.958 1.156 -0.783", "H 2.690 -0.348 0.617", "H 1.680 -1.416 0.197"], "saddle 2": ["C 1.267 -2.154 -0.616", "Si -0.125 -1.053 -1.219", "C -1.526 -0.579 -0.065", "O -0.907 -2.231 -2.212", "O 1.036 0.567 -0.025", "O 0.191 0.046 -2.461", "O 0.712 0.125 2.499", "O -0.691 2.556 2.573", "O 0.016 2.945 -0.120", "H 1.303 -2.169 0.485", "H 2.242 -1.780 -0.966", "H 1.149 -3.189 -0.974", "H -1.472 0.463 0.277", "H -2.500 -0.738 -0.556", "H -1.502 -1.226 0.829", "H -1.717 -1.916 -2.639", "H 1.983 0.512 -0.217", "H 0.623 0.830 -2.088", "H 0.120 -0.638 2.568", "H 0.857 0.257 1.492", "H -0.245 1.682 2.658", "H -0.523 2.793 1.632", "H -0.736 2.883 -0.727", "H 0.441 2.014 -0.127"], "the products' complex": ["C -0.074 1.382 2.297", "Si -0.369 0.696 0.585", "C -0.444 2.078 -0.678", "O -1.891 -0.012 0.673", "O -2.473 -1.373 -1.700", "O 1.258 -2.397 1.786", "O 3.170 0.437 -0.464", "O 0.751 -0.394 0.159", "O 0.204 -1.771 -1.979", "H -0.056 0.576 3.049", "H 0.895 1.906 2.342", "H -0.860 2.100 2.586", "H -0.702 1.682 -1.675", "H -1.199 2.836 -0.408", "H 0.532 2.586 -0.763", "H -2.181 -0.470 -0.149", "H -2.758 -0.776 -2.408", "H -1.519 -1.567 -1.895", "H 3.131 0.659 -1.405", "H 2.235 0.136 -0.234", "H 0.396 -2.754 2.043", "H 1.042 -1.623 1.175", "H 0.460 -2.687 -1.797", "H 0.451 -1.250 -1.140"]}, "run_times": ["search by a learned potential (OrbMol-v2) plus a model of solvation (24 atoms): 703 s on 32 vCPUs (AMD EPYC).", "convergence of saddles, with the descents to their ends, by B3LYP-D4 in C-PCM water, in PySCF, 2 runs (24 atoms): 519 to 540 s each on 8 vCPUs (Intel Xeon).", "relaxation of the lowest candidates by B3LYP-D4 in C-PCM water, in PySCF, 3 runs (24 atoms): 248 to 297 s each on 8 vCPUs (AMD EPYC, Intel Xeon).", "vibrations by B3LYP-D4 in C-PCM water, in PySCF, 5 runs (24 atoms): 362 to 579 s each on 16 vCPUs (AMD EPYC, Intel Xeon).", "search by a learned potential (OrbMol-v2) plus a model of solvation, 2 runs (11 to 13 atoms): 90 to 298 s each on 16 vCPUs (AMD EPYC).", "relaxation of the lowest candidates by B3LYP-D4 in C-PCM water, in PySCF, 3 runs (3 to 13 atoms): 17 to 119 s each on 4 vCPUs (AMD EPYC).", "vibrations by B3LYP-D4 in C-PCM water, in PySCF, 3 runs (3 to 13 atoms): 7 to 189 s each on 4 vCPUs (AMD EPYC).", "search by a learned potential (OrbMol-v2) plus a model of solvation (3 atoms): 10 s on 4 vCPUs (AMD EPYC).", "def2-TZVPD single points in PySCF, in four functionals in SMD water, and in ωB97M-V also in C-PCM and a vacuum, 8 runs (3 to 24 atoms): 18 to 882 s each on 4 vCPUs (AMD EPYC)."]}